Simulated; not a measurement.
{"reaction": "ZnCl2 + (CH3)3CNH2 → Zn((CH3)3CNH)Cl + HCl", "what": "Protolysis in the gas: the (CH3)3CNH of (CH3)3CNH2 takes the place of Cl on Zn, and that leaves with its H.", "about": "One reaction of two uncharged molecules in the gas. The first is a precursor for atomic layer or chemical vapour deposition, a fragment of one or the product of its earlier exchanges, and the other a co-reactant, etchant, by-product or radical that it may meet. Such reactions run where doses overlap, and are only analogues of those on a surface. The reaction was listed by rule, so the same pair may react faster in another way, and its molecules may never have been made. Each is taken as a monomer, though some, such as BH3 and many of Al's, dimerise. Formulas show which atoms are joined, and no multiple bonds.", "method": {"program": "PySCF 2.15.1, in Gaussian basis sets with density fitting. Elements beyond Kr have scalar-relativistic core potentials, and lighter ones no relativity.", "search": "The learned potential OrbMol-v2 searched each molecule's shapes, conformers and spins. It sought the path from random guesses with the bonds half made, and by drawing the free molecules together, and followed each saddle down on both sides. Isomers of one complex are taken to interconvert freely.", "structures": "The lowest few forms of each molecule and the lowest path's saddles were relaxed in ωB97X-D3(BJ), in def2-TZVP with def2-SVP on C and H. So were that path's intermediates, and the reactants' complex and the deepest one where the potential binds them by over 34 kJ/mol, in one whole spin. That functional also gave the harmonic vibrations (by finite differences), the dipoles, the Mayer bond orders and the Hirshfeld charges, whose free atoms are spherical, spin-restricted Hartree–Fock ones.", "energies": "Single points on those structures in def2-TZVPD, with no counterpoise correction. ωB97M-V is the main method, and each molecule has the spin that is lowest in it. Open shells are unrestricted, and so is a singlet saddle, pair's complex or molecule with a partly filled d shell, where ωB97X-D3(BJ) finds that lower. Those states were tested for stability only in that functional, from which the others start. The d⁰ molecules of Cr, Ru and Os were tested too, unless a doubt says otherwise, but are taken as open shells only where all four functionals prefer that by 8 kJ/mol or more, since exact exchange favours it. Other singlet molecules are restricted and untested. r²SCAN has no exact exchange, and usually puts barriers too low. Spin–orbit coupling is left out, but for the levels of free O, OH and halogen atoms, which are from separate first-order PBE0 runs in our DFT code.", "CCSD(T)": "On restricted Hartree–Fock orbitals with a frozen core, in def2-TZVPP, plus MP2's change on going to def2-QZVPP. It isn't extrapolated to a complete basis. Transition metals' outer s and p shells, and the d shells of Ga to Br and In to I, are correlated in these valence bases with no counterpoise correction, which overbinds their saddles and complexes (by up to 26 kJ/mol, or 39%, in a few tests in MP2).", "thermal_terms": "Ideal gases at 1 bar, of rigid rotors with unscaled harmonic vibrations, each in one conformer. The entropy of modes under about 100 cm⁻¹ is damped by Grimme's formula. All the methods share these terms.", "rates": "Transition-state theory from the free reactants over each saddle, with Eckart's tunnelling. That is in series with their meeting, as hard spheres 5 Å across, and with the products' parting, by detailed balance with such a meeting (or for a single product, with its falling apart at kT/h). They're forward rates, in the limit of high pressure, with any complex in a steady state. An error of 10 kJ/mol changes one eightfold at 300 °C. The shared entropies' error can be tenfold too, and isn't in the spread."}, "known_errors": ["Against measurements on small molecules, ωB97M-V missed three of our five marks. Its reaction enthalpies are off by 7 kJ/mol on average (8%) in 27 cases with no transition metal, which passed, and by 20 (24%) in 14 with one, which missed. Its 16 rates of abstraction are off threefold on average, which passed. Its 12 other rates are off twentyfold, and their changes between like cases by 106%, which missed. The worst are its only two of transition metals: Ti(NMe2)4 with NH3 is ten million times too slow, for no known reason, and Fe(CO)4 with H2, which changes spin, 20,000 times too fast. Its 20 activation energies are off by 7 kJ/mol (42%), which missed. In that order CCSD(T), which lacks that Ti case, is off by 6%, 16%, elevenfold, eightfold and 21%. Four more cases have no calculated rate. Nearly all the rates are of silanes and germanes, and none is of Mo, W, Ru, Rh or Ir, nor of an exchange between centres, a silylation, an addition to an oxo or a transfer of O.", "In 47 random cases with a rate, most of them small, a separate search from other random starts gave one over ten times higher in 1 (2%), by 300,000 times, and over ten times lower in 2.", "DFT refines only the potential's lowest saddle for a stage, unless that fails. "], "molecules": {"ZnCl2": {"spin": "singlet", "reacting_bonds": ["Zn–Cl 2.08 Å, order 1.10"], "charges_e": ["Zn +0.56"], "dipole_D": 0.03, "symmetry_number": 2}, "(CH3)3CNH2": {"spin": "singlet", "reacting_bonds": ["H–N 1.02 Å, order 0.99"], "dipole_D": 1.29, "symmetry_number": 1}, "Zn((CH3)3CNH)Cl": {"spin": "singlet", "reacting_bonds": ["Zn–N 1.80 Å, order 1.06"], "charges_e": ["Zn +0.52"], "dipole_D": 2.71, "symmetry_number": 1}, "HCl": {"spin": "singlet", "reacting_bonds": ["H–Cl 1.28 Å, order 0.99"], "dipole_D": 1.26, "symmetry_number": 1}}, "reaction_enthalpy_at_298_K_kJ_mol": {"ωB97M-V": 101.6, "PW6B95-D3(BJ)": 103.3, "PBE0-D3(BJ)": 102.4, "r²SCAN-D4": 98.6, "CCSD(T)": 92.9, "range": "10.4 kJ/mol, 10% of their mean size", "signs": "agree"}, "of_which_zero_point_kJ_mol": -14.7, "reaction_entropy_at_298_K_J_mol_K": 5.2, "ωB97M-V_reaction_free_energy_at_1_bar_kJ_mol": {"100 °C": 100.0, "200 °C": 100.0, "300 °C": 99.9, "400 °C": 99.8}, "paths": [{"whole_spin": "singlet", "tries": 72, "path": "The lowest found. A lower one may exist.", "stages": [{"no_barrier": "On the potential the free products can fall together into the reactants' complex with no barrier. ωB97X-D3(BJ) single points at 21 places on that approach, from +2 to -243 kJ/mol over those molecules in their lowest spins, show none over 4 kJ/mol, though one between two of them wouldn't show, and that functional and basis tend to bind more than ωB97M-V does."}], "lowest_complexes_found": [{"what": "the reactants' complex", "enthalpy_over_the_free_reactants_at_298_K_kJ_mol": {"ωB97M-V": -109.7, "PW6B95-D3(BJ)": -106.3, "PBE0-D3(BJ)": -112.2, "r²SCAN-D4": -114.5, "range": "8.2 kJ/mol, 7% of their mean size", "signs": "agree"}, "entropy_at_298_K_J_mol_K": -142.0, "parting": ["Zn–Cl 2.16 Å, order 0.98", "H–N 1.02 Å, order 0.95"], "forming": ["Zn–N 2.09 Å, order 0.45", "H–Cl 3.00 Å, order 0.00"], "charge_on_the_first_reactants_atoms_e": -0.28}]}], "rates": {"no_saddle": "The methods enter only by the reaction's free energy, so their agreement says nothing of the rate's error.", "°C": [100, 200, 300, 400], "log10_rate_constant_cm3_per_molecule_and_s": {"ωB97M-V": [-23.4, -20.4, -18.4, -17.0], "PW6B95-D3(BJ)": [-23.6, -20.6, -18.6, -17.2], "PBE0-D3(BJ)": [-23.5, -20.5, -18.5, -17.1], "r²SCAN-D4": [-23.0, -20.1, -18.1, -16.8], "CCSD(T)": [-22.2, -19.4, -17.6, -16.3], "range": [1.4, 1.2, 1.0, 0.9]}, "ωB97M-V_log10_chance_per_collision": [-13.9, -10.9, -9.0, -7.6], "ωB97M-V_limited_at_300_°C_by": "the products' parting, so this is only a ceiling, and the need to line up can make the real rate far lower"}, "run_times": ["search over shapes, conformers and spins, with the learned potential OrbMol-v2, 4 runs (2 to 17 atoms): 10 to 69 s each on 4 vCPUs (AMD EPYC, Intel Xeon).", "ωB97X-D3(BJ) relaxations and vibrations, and single points in four functionals, in PySCF, 3 runs (2 to 16 atoms): 8 to 340 s each on 4 vCPUs (AMD EPYC, Intel Xeon).", "ωB97X-D3(BJ) relaxations and vibrations, and single points in four functionals, in PySCF (17 atoms): 717 s on 8 vCPUs (AMD EPYC).", "search for a reaction's path, with the learned potential OrbMol-v2 (19 atoms): 544 s on 16 vCPUs (AMD EPYC).", "ωB97X-D3(BJ) single points along a path, in PySCF (19 atoms): 332 s on 8 vCPUs (AMD EPYC).", "ωB97X-D3(BJ) relaxation of a complex, its vibrations, and single points in four functionals, in PySCF (19 atoms): 1,615 s on 8 vCPUs (AMD EPYC).", "CCSD(T) in a triple-zeta basis, and MP2 in that and a quadruple-zeta one, in PySCF, 2 runs (2 to 3 atoms): 4 to 117 s each on 4 vCPUs (AMD EPYC, Intel Xeon).", "CCSD(T) in a triple-zeta basis, and MP2 in that and a quadruple-zeta one, in PySCF (16 atoms): 439 s on 16 vCPUs (AMD EPYC).", "CCSD(T) in a triple-zeta basis, and MP2 in that and a quadruple-zeta one, in PySCF (17 atoms): 3,992 s on 32 vCPUs (AMD EPYC)."]}